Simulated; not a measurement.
{"film": "amorphous Ga–Zn oxide (Ga:Zn = 5:1)", "defect": "one added F", "series": "Added F atoms in amorphous Ga–Zn oxide (Ga:Zn = 5:1), from site to site", "method": "Plane-wave PAW DFT in our DFT code, at the one k-point (¼, ¼, ¼) and at the film's own fixed lattice. r²SCAN found the structures, with the middle of a smooth cutoff at 330 eV in the searches and then at 540 eV. HSE06, DD-PBE0 and HISS are single points at those structures, at 510 eV. DD-PBE0 has 1/ε∞ = 0.309 of exact exchange, by the film's calculated ε∞, and HISS is a double range-separated hybrid. An even number of electrons was relaxed without spin, and then tested for a lower magnetic state in r²SCAN, but not in the hybrids. \"HSE06, relaxed\" is no single point, but has each structure converged again in HSE06. At each charge DFT relaxed starting structures about the site. Where a first round of those gave a form of the wanted sort, with an even number of electrons, a learned potential proposed more. The lowest form of that sort was taken, which needn't be the lowest in the cell. Where hops were searched, it then settled, step by step, into any lower minimum that it reaches with its charge kept, either over less than 0.2 eV or, if that minimum is no hop away, by a way no higher than its lowest hop. The film wasn't annealed about it. Only the ion F⁻ was searched, between the film's atoms or in the place of an O that it pushes out. The first starts lay within about 3.5 Å of the chosen O, and were followed wherever they relaxed to. A hop moves the defect by over 1.5 Å, or changes which anions are bonded to each other. It keeps its charge all the way, and in r²SCAN has a barrier back of at least 0.15 eV. Ways on which the charge leaves for a band weren't aimed at, and don't count. A move of under 2.5 Å counts only if the ion both loses a metal and gains one. Changing places with an O was hardly searched. A hop may only cross the void that it's in, and leaving that can take several times as much, so the lowest doesn't show how mobile it is. A hop's barrier is r²SCAN's highest saddle over the start, with no zero-point energy or correction for images. Where it has several, those within 0.1 eV of that one were tested too, and some lower ones, as where its prefactor is large. Its rate adds the waiting time over any of them that lengthens the wait by a quarter or more in some method. An untested one may still be the slowest. A rate is along that one way, and counts no time in any minimum but the start. A hop's end may fall further. A single hop may be undone, so these aren't the activation energies of diffusion. Climbing-image nudged elastic bands (NEBs) ran towards the likeliest neighbouring minima. A saddle was sought at each hump, and any that converged was relaxed down both sides, until saddles, or NEBs with no hump, joined the two ends, or a few rounds had run. The lowest hops found are given, with each sort of end in turn. Rates are from harmonic transition-state theory with quantum modes and no thermal expansion, times Skodje and Truhlar's tunnelling factor for a parabolic barrier. A prefactor is one saddle's rate divided by exp(−barrier/kT), so it includes the zero-point energy, which the barrier leaves out. Every method's rate has r²SCAN's prefactor, in which any other mode within 15 cm⁻¹ of zero counts as 15. The modes are the whole cell's, at the lower cutoff. Structures and charges are r²SCAN's. A way that was still unjoined after a few rounds of NEBs was dropped, unless those put it under every joined hop, in which case more were run. In, Ga and Zn count as bonded to O, F or N within 2.65, 2.35 and 2.5 Å, and to Cl within 0.35 more. Two anions are bonded within 2.1 Å, or 2.3 with Cl. A metal's count of O leaves out an added O₂. Its bond to O is broken or made if it passes that length by 0.15 Å on both sides.", "film's_making": "The film is modelled by 8 cubic, periodic and stoichiometric cells of 174 atoms, with no surface and no hydrogen of their own. A learned potential cooled each from a melt, at 10 K/ps from 1,900 to 700 K, at no pressure. r²SCAN relaxed the cells to zero pressure, though a cube keeps a shear stress of about 1 GPa, and aged them: it put a vacancy (neutral, and +2) or a proton at each O, or a hydride beside each metal atom, relaxed, undid that and relaxed again, and kept any form that was over 0.04 eV lower with no O–O or metal–metal bond. A wider search can still find lower ones. A sputtered or ALD film isn't made so, and its structure may differ.", "known_errors": "At 14 sites of seven such defects in two compositions, r²SCAN's search was repeated with about twice the starts and paths. Two, of F and Cl in an O's place, found lower starts and hadn't ended. Of the others' 14 lowest barriers, eight stayed within 0.05 eV, and six fell, by 3 to 23%, so a lower hop is often missed. Converged again in cells four times as large, in r²SCAN at the lower cutoff, 13 barriers moved by 0.06 eV (root mean square; 4% of their mean), and one of them by about 20%. Another, which moves 26 atoms, didn't converge there. At the same structures, 94 r²SCAN barriers, none of them O₂'s, differed in VASP by 0.05 eV (root mean square; 4% of their mean), and the oxide ion's by 9%. Against the RPA at the same structures, 131 barriers of F, Cl, N₂ and the oxide ion differed by 8% in r²SCAN, 4% in HSE06, 5% in DD-PBE0 and 14% in HISS (root mean squares, over their mean of 1.3 eV). These defects' prefactors weren't tested, and nor was the harmonic approximation.", "lab_check": "We know of no measured barrier or rate that is surely this defect's, so these values are unchecked.", "cell": {"atoms": "Ga60 Zn12 O102", "side_Å": 12.89, "film's_density_g/cm³": 5.2}, "site": "cell 2, site 108, an O that was chosen at random, apart from its cell's others", "charges": [{"charge": "−1", "start": {"it_is": "a fluoride ion", "its_anions": [{"atom": "F", "its_metals_(and_how_many_O_each_has)": "Ga at 1.94 Å (4 O), Ga at 2.02 Å (4 O)", "Bader_charge_e": -0.78}]}, "search": "21 relaxations at neighbouring places, 26 NEBs and 26 saddles, some of which may be the same", "hops": [{"hop": "F moves to another place", "its_move_Å": 2.69, "its_metals": {"kept": "none", "lost": "Ga2", "gained": "Ga2"}, "saddles_on_the_way": 1, "film's_change": {"furthest_move": "F by 2.69 Å", "move_over_0.5_Å": "1 F, 7 O, 1 Ga and 1 Zn", "bonds_broken": "5 Ga–O and 1 Zn–O", "bonds_made": "4 Ga–O and 1 Zn–O"}, "saddle": {"its_unstable_mode_moves_most": "F", "its_anions": [{"atom": "F", "its_metals_(and_how_many_O_each_has)": "Ga at 1.91 Å (4 O)", "Bader_charge_e": -0.79}], "atoms_within_3.5_Å_of_the_moving_F_xyz": "F 0.00 0.00 0.00; Ga -0.97 1.64 -0.19; Ga 1.29 1.10 1.67; O 0.65 2.37 0.25; O -0.31 0.14 2.58; O -2.18 0.77 -1.32; O 1.15 -2.37 1.03; Ga 0.12 -1.66 2.40; O 2.09 -0.73 -2.08; O -1.93 1.97 1.36; Ga -1.40 0.04 -2.83; O 2.12 -0.45 2.49; Ga -2.04 0.77 2.71; Ga 2.23 2.61 -0.67", "imaginary_wavenumber_cm⁻¹": 94}, "end": {"it_is": "a fluoride ion", "its_anions": [{"atom": "F", "its_metals_(and_how_many_O_each_has)": "Ga at 1.90 Å (4 O), Ga at 1.97 Å (4 O)", "Bader_charge_e": -0.78}]}, "end_over_the_start_eV": {"r²SCAN": 0.47, "HSE06": 0.45, "DD-PBE0": 0.43, "HISS": 0.38, "HSE06, relaxed": 0.44}, "barrier_eV": {"r²SCAN": 0.86, "HSE06": 0.88, "DD-PBE0": 0.92, "HISS": 0.97, "HSE06, relaxed": 0.88}, "barrier's_range_across_methods": {"eV": 0.1, "percent_of_their_mean": 11}, "zero-point_change_eV": -0.04, "rates": {"100 °C": {"prefactor_THz": 49.0, "log10_of_the_rate_per_second": {"r²SCAN": 2.0, "HSE06": 1.8, "DD-PBE0": 1.3, "HISS": 0.7, "HSE06, relaxed": 1.8}, "range_in_decades": 1.4}, "250 °C": {"prefactor_THz": 45.0, "log10_of_the_rate_per_second": {"r²SCAN": 5.3, "HSE06": 5.2, "DD-PBE0": 4.8, "HISS": 4.4, "HSE06, relaxed": 5.2}, "range_in_decades": 1.0}, "400 °C": {"prefactor_THz": 43.0, "log10_of_the_rate_per_second": {"r²SCAN": 7.2, "HSE06": 7.0, "DD-PBE0": 6.7, "HISS": 6.4, "HSE06, relaxed": 7.0}, "range_in_decades": 0.8}}}, {"hop": "F moves to another place", "its_move_Å": 3.95, "its_metals": {"kept": "none", "lost": "Ga2", "gained": "Ga3"}, "saddles_on_the_way": 1, "film's_change": {"furthest_move": "F by 3.95 Å", "move_over_0.5_Å": "1 F, 3 O and 1 Zn", "bonds_broken": "2 Ga–O and 1 Zn–O", "bonds_made": "1 Ga–O and 1 Zn–O"}, "saddle": {"its_unstable_mode_moves_most": "F", "its_anions": [{"atom": "F", "its_metals_(and_how_many_O_each_has)": "Ga at 1.96 Å (4 O), Ga at 1.97 Å (4 O), Ga at 2.27 Å (4 O)", "Bader_charge_e": -0.8}], "atoms_within_3.5_Å_of_the_moving_F_xyz": "F 0.00 0.00 0.00; Ga -1.26 -1.08 -1.04; Ga -1.05 0.41 1.62; Ga 1.71 -0.63 -1.36; O 0.05 -0.45 -2.29; O 0.67 0.30 2.23; O -2.26 -0.58 0.58; O 2.40 0.89 -0.47; Ga 2.14 1.00 1.31; O 1.99 -1.95 -0.19; O -1.61 2.13 1.25; Zn -0.07 1.45 -2.66; O -0.15 2.93 -1.28", "imaginary_wavenumber_cm⁻¹": 94}, "end": {"it_is": "a fluoride ion", "its_anions": [{"atom": "F", "its_metals_(and_how_many_O_each_has)": "Ga at 1.95 Å (4 O), Ga at 1.98 Å (4 O), Ga at 2.33 Å (4 O)", "Bader_charge_e": -0.8}]}, "end_over_the_start_eV": {"r²SCAN": 0.33, "HSE06": 0.3, "DD-PBE0": 0.26, "HISS": 0.22, "HSE06, relaxed": 0.29}, "barrier_eV": {"r²SCAN": 0.93, "HSE06": 0.92, "DD-PBE0": 0.89, "HISS": 0.86, "HSE06, relaxed": 0.92}, "barrier's_range_across_methods": {"eV": 0.07, "percent_of_their_mean": 8}, "zero-point_change_eV": 0.02, "rates": {"100 °C": {"prefactor_THz": 1.4, "log10_of_the_rate_per_second": {"r²SCAN": -0.4, "HSE06": -0.3, "DD-PBE0": 0.1, "HISS": 0.6, "HSE06, relaxed": -0.3}, "range_in_decades": 1.0}, "250 °C": {"prefactor_THz": 1.6, "log10_of_the_rate_per_second": {"r²SCAN": 3.3, "HSE06": 3.4, "DD-PBE0": 3.6, "HISS": 4.0, "HSE06, relaxed": 3.3}, "range_in_decades": 0.7}, "400 °C": {"prefactor_THz": 1.8, "log10_of_the_rate_per_second": {"r²SCAN": 5.3, "HSE06": 5.4, "DD-PBE0": 5.6, "HISS": 5.8, "HSE06, relaxed": 5.3}, "range_in_decades": 0.5}}}], "barriers_of_the_other_hops_that_were_found,_in_r²SCAN_at_the_lower_cutoff_eV": [0.96, 1.1, 1.23, 1.42]}], "note_on_the_runs": "A run of rough relaxations has up to four, with the time of all and the steps of the longest.", "run_times": ["rough r²SCAN relaxations of a search, in our DFT code, 6 runs (175 atoms): 278 to 909 s each on 4 vCPUs (AMD EPYC, AMD EPYC 9755).", "rough r²SCAN bands, with their saddles and descents, in our DFT code, 26 runs (175 atoms): 228 to 4,520 s each on 4 vCPUs (AMD EPYC, AMD EPYC 9755, Intel Xeon).", "r²SCAN saddle search and single point, in our DFT code, 2 runs (175 atoms): 300 to 335 s each on 8 vCPUs (AMD EPYC 9755, Intel Xeon 6975P-C).", "single points in HSE06, DD-PBE0, HISS, with the search for lower states, in our DFT code, 4 runs (175 atoms): 39 to 64 s each on one H100.", "HSE06 saddle search and single point, in our DFT code, 2 runs (175 atoms): 27 to 32 s each on one H100.", "r²SCAN relaxation and single point, in our DFT code, 2 runs (175 atoms): 220 to 259 s each on 8 vCPUs (AMD EPYC 9755).", "HSE06 relaxation and single point, in our DFT code, 2 runs (175 atoms): 23 to 26 s each on one H100.", "the whole cell's rough r²SCAN force constants, by finite differences, in our DFT code, 3 runs (175 atoms): 222 to 264 s each on one H100."]}